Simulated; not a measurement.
{"series": "Adsorption of compounds of W on bare α-Al₂O₃(0001)", "what_changes": "the ligands", "about": "These values are gathered from the members' own records, and the series may have further members that aren't given here. A pair of members is compared in the methods that have both. The methods disagree on it if two put it in opposite orders, each by more than any stated margin, and it's otherwise too close to tell if one is within that margin. Signs are counted likewise. A percentage is null where the mean size is within the margin. Agreement between methods doesn't show that they're right.", "quantities": [{"quantity": "adsorption energy, in eV", "methods_and_checks": ["Plane-wave PAW DFT, with one adsorbate in a periodic slab's cell. A learned potential proposed the poses, r²SCAN+rVV10 relaxed the best, and the other functionals took its lowest structure, which they relaxed again on metals and left as it was elsewhere, so another form may be lower in them. Each value is for the lowest structure found in which the adsorbate stays whole, counted from the clean slab and the free adsorbate, and is negative for binding. A member that reacted in every start, or in effect in its lowest structure, is missing. Reactions weren't searched for and no barrier was calculated, so a member with no remark on a lower product may be only metastable too. Members can also differ in their cell, as each one's coverage shows, and unlike surfaces in their slab's thickness and in how fully they're ended."], "members": [{"member": "WOCl4", "note": "0.7 per nm²; W bonded to the surface's O at 1.81 Å, with 1 W–Cl bond much stretched, with 2 Al–O bonds of the slab opened; the search also met a lower product of a reaction, at -3.21 eV in r²SCAN+rVV10; its class is unchecked against measurements; its own record has a doubt", "r²SCAN+rVV10": -2.98, "rev-vdW-DF2": -2.78, "RPBE-D3": -2.8, "HSE06-D3": -3.0, "ωB97M-V": -2.93}, {"member": "WCl5", "note": "0.7 per nm²; W bonded to the surface's O at 1.79 Å, with 2 Al–O bonds of the slab opened; the search also met a lower product of a reaction, at -3.41 eV in r²SCAN+rVV10; its class is unchecked against measurements", "r²SCAN+rVV10": -3.15, "rev-vdW-DF2": -2.93, "RPBE-D3": -3.07, "HSE06-D3": -3.29, "ωB97M-V": -3.22}, {"member": "WF6", "note": "0.7 per nm²; W bonded to the surface's O at 1.86 Å, with 1 W–F bond much stretched, with 1 Al–O bond of the slab opened; the search also met a lower product of a reaction, at -3.83 eV in r²SCAN+rVV10; its class is unchecked against measurements; its own record has a doubt", "r²SCAN+rVV10": -2.2, "rev-vdW-DF2": -1.85, "RPBE-D3": -1.67, "HSE06-D3": -2.06, "ωB97M-V": -2.13}, {"member": "WCl6", "note": "0.7 per nm²; Cl bonded to the surface's Al at 2.34 Å; the search also met a lower product of a reaction, at -3.22 eV in r²SCAN+rVV10; its class is unchecked against measurements", "r²SCAN+rVV10": -1.03, "rev-vdW-DF2": -0.91, "RPBE-D3": -1.01, "HSE06-D3": -1.23, "ωB97M-V": -0.97}, {"member": "W(CO)6", "note": "0.7 per nm²; O bonded to the surface's Al at 2.11 Å; its class is unchecked against measurements", "r²SCAN+rVV10": -1.32, "rev-vdW-DF2": -1.01, "RPBE-D3": -0.85, "HSE06-D3": -1.38, "ωB97M-V": -1.29}, {"member": "W(NtBu)2(NMe2)2", "note": "0.7 per nm²; N bonded to the surface's Al at 1.90 Å; its class is unchecked against measurements", "r²SCAN+rVV10": -3.98, "rev-vdW-DF2": -3.45, "RPBE-D3": -3.41, "HSE06-D3": -4.11, "ωB97M-V": -4.1}], "agreement": {"margin": 0.05, "all methods": {"on_each_member's_sign": {"agree": 6, "disagree": 0}, "on_each_pair's_order": {"agree": 14, "disagree": 1}}, "rev-vdW-DF2 against r²SCAN+rVV10": {"on_each_member's_sign": {"agree": 6, "disagree": 0}, "on_each_pair's_order": {"agree": 15, "disagree": 0}, "mean_difference": 0.288, "mean_absolute_difference_as_percent_of_the_mean_size": 11.8, "mean_absolute_difference_in_changes_between_members_as_percent_of_their_mean_size": 12.3}, "RPBE-D3 against r²SCAN+rVV10": {"on_each_member's_sign": {"agree": 6, "disagree": 0}, "on_each_pair's_order": {"agree": 14, "disagree": 1}, "mean_difference": 0.308, "mean_absolute_difference_as_percent_of_the_mean_size": 12.6, "mean_absolute_difference_in_changes_between_members_as_percent_of_their_mean_size": 20.9}, "HSE06-D3 against r²SCAN+rVV10": {"on_each_member's_sign": {"agree": 6, "disagree": 0}, "on_each_pair's_order": {"agree": 15, "disagree": 0}, "mean_difference": -0.0683, "mean_absolute_difference_as_percent_of_the_mean_size": 4.7, "mean_absolute_difference_in_changes_between_members_as_percent_of_their_mean_size": 10.1}, "ωB97M-V against r²SCAN+rVV10": {"on_each_member's_sign": {"agree": 6, "disagree": 0}, "on_each_pair's_order": {"agree": 15, "disagree": 0}, "mean_difference": 0.00333, "mean_absolute_difference_as_percent_of_the_mean_size": 2.7, "mean_absolute_difference_in_changes_between_members_as_percent_of_their_mean_size": 6.5}}}]}